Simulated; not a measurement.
{"property": "how strain changes a point defect's energies", "host": "wurtzite ZnO", "formula": "ZnO", "defect": "Re on a site of Zn", "symbol": "Re_Zn", "method": "Plane-wave PAW DFT, in a supercell of 300 sites with one k-point at Γ, Gaussian smearing of 0.01 eV and no symmetry, at 0 K and without vibrations, dispersion or spin–orbit coupling. Each charge starts from its own lowest site, structure and spin, which a search of many sites, rebonded shapes and random moves had found in r²SCAN and HSE06, without strain. HSE06 relaxed the atoms to 0.005 eV/Å without strain, and to 0.01 at each strain of the series. DD-r²SCAN, r²SCAN and HSEsol each moved the atoms again, without strain. Each method has its own lattice and elastic constants, and its cutoff's middle is 510 eV in HSE06, 570 eV in DD-r²SCAN, 570 eV in r²SCAN and 570 eV in HSEsol. DD-r²SCAN is a dielectric-dependent global hybrid on r²SCAN, whose 23.1% of exact exchange is the inverse of r²SCAN's optical permittivity. Each relaxed cell was searched for lower electronic states, with an open shell's net spin held. A strained one starts from the unstrained structure and magnetic order, so another form may come lower under strain. Dipoles come from the stress less the perfect supercell's, averaged over the defect's own symmetry. Charged formation energies have Kumagai and Oba's correction, with r²SCAN's static permittivity and its slope in the strain. Their dipoles take the band edge's own slope, in place of the program's estimated offset.", "known_error": "Against measurements, and as a share of their mean size, HSE06 missed the volumes of 12 dopants in Si, Ge, GaAs and diamond by 20% on average, the pressure shifts of 16 levels in Si, Ge, GaAs and InP by 19%, and the traceless dipoles of 6 defects in Si and diamond by 26%, with every clear sign right. Most of those levels' shifts are largely the band's own. No other host was checked, and so no oxide or nitride.", "definitions": "Strain and stress are positive in tension. The conventional cell's a lies along x and its b in the plane of x and y, and tensors are listed as xx, yy, zz, yz, xz and xy. The elastic dipole is minus the formation energy's slope in the strain, with the atoms' chemical potentials fixed. The relaxation volume is that energy's slope in the pressure, where 1 Å³ is 6.24 meV/GPa. It's the crystal's change of volume at a fixed number of sites. An atom's listed neighbours are only its nearest, and may leave out bonds that are over about a tenth longer. A charged defect's values depend on where its electrons go, and have the Fermi level tied to the valence band's top unless they name the conduction band. Where a strain splits either edge, dipoles and slopes take its mean, while the series takes the highest valence state and the lowest conduction one. Under biaxial strain the crystal is a film on the named plane with a free face, and under uniaxial stress a bar along the named direction with free sides, both by linear elasticity. Slopes are for the printed orientation under each equivalent plane or direction. The series takes at each sign the one that lowers the energy most, as if the defect could turn. Each charge is oriented and turned by itself, so the difference of two charges' printed slopes needn't be a level's. The values hold only for the printed form and its copies under the host's symmetry. Any form on an unlike site or along an unlike bond (basal instead of along c, or the reverse) wasn't strained, though it can lie close in energy and have slopes of the other sign.", "notes": ["By the search it can also take the charge +4, at which it wasn't strained.", "r²SCAN has no value for the charge +2, since a carrier spread over the supercell."], "host_crystal": {"space_group": "P6_3mc", "a_b_c_Å": {"HSE06": [3.249, 3.249, 5.221], "DD-r²SCAN": [3.226, 3.226, 5.176], "r²SCAN": [3.236, 3.236, 5.211], "HSEsol": [3.215, 3.215, 5.167]}, "volume_per_atom_Å3": {"HSE06": 11.94, "DD-r²SCAN": 11.66, "r²SCAN": 11.81, "HSEsol": 11.57}, "bulk_modulus_GPa": {"HSE06": 145, "DD-r²SCAN": 158, "r²SCAN": 150, "HSEsol": 158}, "elastic_constants_in_HSE06_GPa": {"C11": 213, "C12": 121, "C13": 105, "C33": 219, "C44": 43, "C66": 46}, "band_gap_eV": {"HSE06": 2.52, "DD-r²SCAN": 3.41, "r²SCAN": 1.26, "HSEsol": 2.48}, "gap_under_pressure_meV_per_GPa": {"HSE06": 16.1, "DD-r²SCAN": 15.4, "r²SCAN": 10.3, "HSEsol": 14.6}, "dipole_to_add_per_unit_charge_for_the_conduction_band_in_HSE06_eV": [1.6, 1.6, 3.6, 0.0, 0.0, 0.0]}, "states": [{"charge": 3, "net_spin_μB": 2, "structure_in_HSE06": {"point_group_within_0.04_Å": "3m", "in_words": "One Re has 3 O at 1.85 Å and 2 O at 2.00 to 2.10 Å, and lies 0.29 Å from a site of Zn, which in the perfect crystal has 4 neighbours at a mean 1.98 Å. The host's other largest moves are O by 0.84 Å and Zn by 0.47 Å. The largest moments, in μB, are 1.48 on Re and 0.11 on O.", "nearest_atoms_Å": ["Re 0.00 0.00 0.00", "O 0.00 1.84 -0.18", "O -1.59 -0.92 -0.18", "O 1.59 -0.92 -0.18", "O 0.00 0.00 2.00", "O 0.00 0.00 -2.10", "Zn 0.00 0.00 -5.40"]}, "Bader_charges_and_volumes_in_HSE06": "Re +2.52 e and 12.0 Å³; the perfect host's O -1.31 e and 13.4 Å³; the perfect host's Zn +1.31 e and 10.4 Å³", "elastic_dipole_eV": {"HSE06": [18.9, 18.9, 11.9, 0.0, 0.0, 0.0], "DD-r²SCAN": [19.7, 19.7, 12.0, 0.0, 0.0, 0.0], "r²SCAN": [19.6, 19.6, 13.1, 0.0, 0.0, 0.0], "HSEsol": [19.5, 19.5, 12.2, 0.0, 0.0, 0.0]}, "relaxation_volume_Å3": {"HSE06": 18.1, "DD-r²SCAN": 17.2, "r²SCAN": 18.6, "HSEsol": 17.2}, "relaxation_volume_with_the_Fermi_level_at_the_conduction_band_Å3": {"HSE06": 25.9, "DD-r²SCAN": 24.6, "r²SCAN": 23.5, "HSEsol": 24.3}, "slopes_of_the_formation_energy": {"meV_per_%_of_biaxial_strain": {"(0 0 1)": {"HSE06": -264, "DD-r²SCAN": -270, "r²SCAN": -260, "HSEsol": -266}}, "meV_per_%_of_strain_under_uniaxial_stress": {"[1 0 0], [1 1 0], [0 1 0]": {"HSE06": -74, "DD-r²SCAN": -74, "r²SCAN": -68, "HSEsol": -73}}}}, {"charge": 2, "net_spin_μB": 3, "structure_in_HSE06": {"point_group_within_0.04_Å": "m", "in_words": "One Re has 5 O at 1.91 to 2.08 Å, and lies 0.35 Å from a site of Zn, which in the perfect crystal has 4 neighbours at a mean 1.98 Å. The host's other largest moves are O by 0.85 Å and Zn by 0.44 Å. The largest moments, in μB, are 2.25 on Re, 0.13 on O, 0.13 on O and 0.10 on O.", "nearest_atoms_Å": ["Re 0.00 0.00 0.00", "O 1.64 -0.95 -0.20", "O -0.30 1.94 -0.20", "O -1.83 -0.71 -0.20", "O -0.08 0.05 2.04", "O -0.06 0.03 -2.08", "Zn -0.14 0.08 -5.36"]}, "Bader_charges_and_volumes_in_HSE06": "Re +2.18 e and 13.8 Å³", "elastic_dipole_eV": {"HSE06": [15.1, 11.7, 6.6, 0.1, -0.2, -2.9], "DD-r²SCAN": [15.9, 12.4, 6.6, 0.1, -0.2, -3.0], "HSEsol": [15.7, 12.3, 6.9, 0.2, -0.3, -3.0]}, "relaxation_volume_Å3": {"HSE06": 12.2, "DD-r²SCAN": 11.6, "HSEsol": 11.7}, "relaxation_volume_with_the_Fermi_level_at_the_conduction_band_Å3": {"HSE06": 17.4, "DD-r²SCAN": 16.6, "HSEsol": 16.4}, "slopes_of_the_formation_energy": {"meV_per_%_of_biaxial_strain": {"(0 0 1)": {"HSE06": -205, "DD-r²SCAN": -216, "HSEsol": -211}}, "meV_per_%_of_strain_under_uniaxial_stress": {"[1 0 0], [0 1 0]": {"HSE06": -82, "DD-r²SCAN": -84, "HSEsol": -83}, "[1 1 0]": {"HSE06": -9, "DD-r²SCAN": -9, "HSEsol": -8}}}}], "levels": [{"transition": "(+3/+2)", "above_the_valence_band_eV": {"HSE06": 2.02, "DD-r²SCAN": 2.25, "HSEsol": 1.93}, "growth_of_its_distance_from_the_valence_band_meV_per_GPa": {"HSE06": -37, "DD-r²SCAN": -35, "HSEsol": -35}, "growth_of_its_distance_from_the_conduction_band_meV_per_GPa": {"HSE06": 53, "DD-r²SCAN": 50, "HSEsol": 49}}], "agreement_of_the_methods": "Each of the defect's volumes and slopes has 3 to 4 methods. Of the 11 that aren't close to zero, they agree on every sign, and their range is a median 7% of the largest size. They agree on the order of the charges' volumes.", "series_in_HSE06": {"hydrostatic_pressure": {"volume_change_%": [-1.5, 0.0, 1.5], "pressure_GPa": [2.25, 0.0, -2.1], "band_gap_eV": [2.559, 2.524, 2.489], "charge_+3": {"change_in_formation_energy_meV": [241, 0, -241], "the_same_at_the_conduction_band_meV": [345, 0, -346], "mean_distance_from_Re_to_its_4_nearest_O_Å": [1.882, 1.885, 1.888]}, "charge_+2": {"change_in_formation_energy_meV": [163, 0, -163], "the_same_at_the_conduction_band_meV": [233, 0, -233], "mean_distance_from_Re_to_its_5_nearest_O_Å": [1.993, 1.997, 2.001]}, "(+3/+2)_above_the_valence_band_eV": [1.941, 2.018, 2.095]}, "biaxial_strain_on_(0 0 1)": {"strain_%": [-2.0, -1.0, 0.0, 1.0, 2.0], "stress_GPa": [-4.88, -2.39, 0.0, 2.27, 4.43], "volume_change_per_unit_strain": 1.04, "band_gap_eV": [2.508, 2.519, 2.524, 2.523, 2.516], "rise_of_the_valence_top_beyond_its_mean_slope_meV": [2, 1, 0, 1, 3], "charge_+3": {"change_in_formation_energy_meV": [502, 258, 0, -271, -554], "the_same_at_the_conduction_band_meV": [454, 243, 0, -274, -578], "mean_distance_from_Re_to_its_4_nearest_O_Å": [1.88, 1.883, 1.885, 1.887, 1.889]}, "charge_+2": {"change_in_formation_energy_meV": [399, 202, 0, -206, -414], "the_same_at_the_conduction_band_meV": [367, 192, 0, -208, -430], "mean_distance_from_Re_to_its_5_nearest_O_Å": [1.991, 1.994, 1.997, 2.0, 2.002]}, "(+3/+2)_above_the_valence_band_eV": [1.916, 1.962, 2.018, 2.083, 2.158]}, "uniaxial_stress_along_[1 0 0]_unless_another_is_named": {"strain_%": [-1.0, 0.0, 1.0], "stress_GPa": [-1.33, 0.0, 1.3], "volume_change_per_unit_strain": 0.29, "band_gap_eV": [2.506, 2.524, 2.507], "rise_of_the_valence_top_beyond_its_mean_slope_meV": [17, 0, 16], "charge_+3": {"change_in_formation_energy_meV": [123, 0, -27], "the_same_at_the_conduction_band_meV": [69, 0, -79], "mean_distance_from_Re_to_its_4_nearest_O_Å": [1.884, 1.885, 1.885]}, "charge_+2": {"direction": ["[1 1 0]", null, "[1 0 0]"], "change_in_formation_energy_meV": [42, 0, -51], "the_same_at_the_conduction_band_meV": [5, 0, -85], "mean_distance_from_Re_to_its_5_nearest_O_Å": [1.996, 1.997, 1.998]}, "(+3/+2)_above_the_valence_band_eV": [1.936, 2.018, 1.994]}}, "run_times": ["HSE06 relaxation and search for lower states of the perfect supercell, in the DFT code (300 atoms): 42 s on one H200.", "HSE06 relaxation and search for lower states, in the DFT code, 2 runs (300 atoms): 51 to 67 s each on one H100.", "HSE06 relaxations and searches for lower states under strain of the perfect supercell, in the DFT code, 4 runs (300 atoms): 83 to 149 s each on one H200.", "HSE06 relaxations and searches for lower states under strain, in the DFT code, 2 runs (300 atoms): 350 to 479 s each on one H100.", "DD-r²SCAN relaxation and search for lower states of the perfect supercell, in the DFT code (300 atoms): 66 s on one H200.", "DD-r²SCAN relaxation and search for lower states, in the DFT code, 2 runs (300 atoms): 72 to 86 s each on one H100.", "r²SCAN relaxation and search for lower states of the perfect supercell, in the DFT code (300 atoms): 86 s on 32 vCPUs (AMD EPYC).", "r²SCAN relaxation and search for lower states, in the DFT code, 2 runs (300 atoms): 234 to 284 s each on 32 vCPUs (AMD EPYC 9755, Intel Xeon).", "HSEsol relaxation and search for lower states of the perfect supercell, in the DFT code (300 atoms): 69 s on one H100.", "HSEsol relaxation and search for lower states, in the DFT code, 2 runs (300 atoms): 70 to 77 s each on one H100."]}